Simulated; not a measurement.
{"formula": "AgAl5Te8", "space_group": "C2", "property": "effective masses", "method": {"name": "r²SCAN+rVV10 without spin–orbit coupling or phonons, as the bare bands' conductivity masses, averaged over each edge's carriers at 300 K", "program": "The DFT code and BoltzTraP2 26.3.1", "known_error": "In our tests against HSE06 with spin–orbit coupling, r²SCAN's mean masses were 8% off for the electrons of 12 semiconductors and 13% off for the holes of nine, which were mostly too light."}, "notes": ["A carrier's mass is the harmonic mean over directions.", "The distance to the next band is the least at one k-point, among the states within 0.1 eV of the edge.", "Spin–orbit coupling on its heavy atoms can change the masses markedly.", "The remaining notes are on the crystal's structure and ground state.", "r²SCAN+rVV10 puts Cu's and Ag's filled d levels too high, so such a compound's gap is typically 0.6 to 1.1 eV too narrow, and can close.", "With spin–orbit coupling a gap in r²SCAN+rVV10 is usually too narrow, so it needn't be nearer the real one than the gap without."], "structure": {"cell": {"a": 8.554, "b": 11.873, "c": 8.578, "beta": 90.35}, "sites": [["Ag", "2a", 0, 0, 0], ["Al", "2a", 0, 0.4823, 0], ["Al", "2b", 0, 0.0104, 0.5], ["Al", "2b", 0, 0.4946, 0.5], ["Al", "4c", 0.2367, 0.2461, 0.2493], ["Te", "4c", 0.0042, 0.6255, 0.2477], ["Te", "4c", 0.023, 0.1363, 0.7425], ["Te", "4c", 0.2436, 0.8679, 0.4879], ["Te", "4c", 0.2468, 0.3571, 0.989]], "relaxed_in": "r²SCAN+rVV10", "starting_structure": "a guess, made by putting other elements into another crystal's structure, and relaxing or resizing it with learned potentials"}, "values": {"electron_mass_mₑ": 0.25, "electron_masses_by_direction_mₑ": {"along c": 0.15, "along b": 0.39, "along a": 0.4}, "electron_density_of_states_mass_mₑ": 0.27, "effective_density_of_conduction_states_at_300_K_per_cm3": 3.5e+18, "conduction_bottom_at": "Γ", "distance_to_the_next_conduction_band_eV": 0.35, "hole_mass_mₑ": 0.81, "hole_masses_by_direction_mₑ": {"at 2° from the normal to the bc plane": 0.4, "along b": 1.1, "at 2° from c": 3.1}, "hole_density_of_states_mass_mₑ": 1.3, "effective_density_of_valence_states_at_300_K_per_cm3": 3.9e+19, "valence_top_at": "Γ", "distance_to_the_next_valence_band_eV": 0.06}, "ground_state": {"method": "r²SCAN+rVV10", "program": "dft", "energy_above_hull_meV_per_atom": 1, "magnetic_order": "none"}, "run_times": {"this_property": ["r²SCAN+rVV10 single point with band energies, 6 runs (14 atoms, 24 k-points): from 12 s (bands at 44 k-points) to 67 s (bands at 260 k-points) on 16 vCPUs (AMD EPYC), summing to 4.6 min.", "BoltzTraP2, band interpolation and Boltzmann transport (14 atoms, 5 bands, 802 irreducible k-points): 17 s on 4 vCPUs (AMD EPYC).", "Together these used 74 vCPU-minutes."]}}